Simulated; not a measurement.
{"series": "On metals with an adatom, a metal atom takes 2 Cl and then 1 N₂H₄", "what_changes": "the surface", "about": "These values are gathered from the members' own records, and the series may have further members that aren't given here. A pair of members is compared in the methods that have both. The methods disagree on it if two put it in opposite orders, each by more than any stated margin, and it's otherwise too close to tell if one is within that margin. Signs are counted likewise. A percentage is null where the mean size is within the margin. Agreement between methods doesn't show that they're right.", "quantities": [{"quantity": "the energy to take up the last ligand, in eV", "methods_and_checks": ["A model of a step in thermal atomic layer etching. Materials and reagents are varied systematically, so this pair needn't be a known or workable etch. Each value is the energy of its equation's right side less the left, so a large positive one is a very unfavourable step. What isn't in square brackets is a gas. Each gas is the one written molecule, though some would condense or form dimers, as those of Al and Ga do strongly. Plane-wave PAW DFT, with no zero-point terms. Learned potentials proposed the structures, r²SCAN+rVV10 converged them, and any other method is a single point on those. RPBE has no dispersion term, so can put a state that dispersion binds, as it does a large adsorbed molecule, far too high. This sort of step hasn't been checked against measurements on surfaces."], "members": [{"member": "Cu(111) with an adatom", "note": "[Cu with 2 Cl] + N₂H₄ → [Cu with 2 Cl and 1 N₂H₄].", "r²SCAN+rVV10": -1.33, "rev-vdW-DF2": -1.09, "RPBE": -0.22}, {"member": "Fe(110) with an adatom", "note": "One of its states wasn't found as a sound minimum, though it may have one."}, {"member": "Ni(111) with an adatom", "note": "[Ni with 2 Cl] + N₂H₄ → [Ni with 2 Cl and 1 N₂H₄].", "r²SCAN+rVV10": -1.74, "rev-vdW-DF2": -1.46, "RPBE": -0.52}], "agreement": {"margin": 0.03, "rev-vdW-DF2 against r²SCAN+rVV10": {"on_each_member's_sign": {"agree": 2, "disagree": 0}, "on_each_pair's_order": {"agree": 1, "disagree": 0}, "mean_difference": 0.26, "mean_absolute_difference_as_percent_of_the_mean_size": 16.9, "mean_absolute_difference_in_changes_between_members_as_percent_of_their_mean_size": 9.8}, "RPBE against r²SCAN+rVV10": {"on_each_member's_sign": {"agree": 2, "disagree": 0}, "on_each_pair's_order": {"agree": 1, "disagree": 0}, "mean_difference": 1.17, "mean_absolute_difference_as_percent_of_the_mean_size": 75.9, "mean_absolute_difference_in_changes_between_members_as_percent_of_their_mean_size": 26.8}}}, {"quantity": "the energy for the atom to leave with its ligands, in eV", "methods_and_checks": ["A model of a step in thermal atomic layer etching. Materials and reagents are varied systematically, so this pair needn't be a known or workable etch. Each value is the energy of its equation's right side less the left, so a large positive one is a very unfavourable step. What isn't in square brackets is a gas. Each gas is the one written molecule, though some would condense or form dimers, as those of Al and Ga do strongly. Plane-wave PAW DFT, with no zero-point terms. Learned potentials proposed the structures, r²SCAN+rVV10 converged them, and any other method is a single point on those. RPBE has no dispersion term, so can put a state that dispersion binds, as it does a large adsorbed molecule, far too high. This sort of step hasn't been checked against measurements on surfaces."], "members": [{"member": "Cu(111) with an adatom", "note": "[Cu with 2 Cl and 1 N₂H₄] → [flat surface] + CuCl₂(N₂H₄).", "r²SCAN+rVV10": 3.27, "rev-vdW-DF2": 2.81, "RPBE": 1.15}, {"member": "Fe(110) with an adatom", "note": "One of its states wasn't found as a sound minimum, though it may have one."}, {"member": "Ni(111) with an adatom", "note": "[Ni with 2 Cl and 1 N₂H₄] → [flat surface] + NiCl₂(N₂H₄).", "r²SCAN+rVV10": 3.66, "rev-vdW-DF2": 3.49, "RPBE": 1.59}], "agreement": {"margin": 0.03, "all methods but RPBE": {"on_each_member's_sign": {"agree": 2, "disagree": 0}, "on_each_pair's_order": {"agree": 1, "disagree": 0}}, "all methods": {"on_each_member's_sign": {"agree": 2, "disagree": 0}, "on_each_pair's_order": {"agree": 1, "disagree": 0}}, "rev-vdW-DF2 against r²SCAN+rVV10": {"on_each_member's_sign": {"agree": 2, "disagree": 0}, "on_each_pair's_order": {"agree": 1, "disagree": 0}, "mean_difference": -0.315, "mean_absolute_difference_as_percent_of_the_mean_size": 9.1, "mean_absolute_difference_in_changes_between_members_as_percent_of_their_mean_size": 74.4}, "RPBE against r²SCAN+rVV10": {"on_each_member's_sign": {"agree": 2, "disagree": 0}, "on_each_pair's_order": {"agree": 1, "disagree": 0}, "mean_difference": -2.1, "mean_absolute_difference_as_percent_of_the_mean_size": 60.5, "mean_absolute_difference_in_changes_between_members_as_percent_of_their_mean_size": 12.8}}}, {"quantity": "the energy of the whole removal from this site, in eV", "methods_and_checks": ["A model of a step in thermal atomic layer etching. Materials and reagents are varied systematically, so this pair needn't be a known or workable etch. Each value is the energy of its equation's right side less the left, so a large positive one is a very unfavourable step. What isn't in square brackets is a gas. Each gas is the one written molecule, though some would condense or form dimers, as those of Al and Ga do strongly. Plane-wave PAW DFT, with no zero-point terms. Learned potentials proposed the structures, r²SCAN+rVV10 converged them, and any other method is a single point on those. RPBE has no dispersion term, so can put a state that dispersion binds, as it does a large adsorbed molecule, far too high. This sort of step hasn't been checked against measurements on surfaces."], "members": [{"member": "Cu(111) with an adatom", "note": "[surface] + 2 HCl + N₂H₄ → [flat surface] + CuCl₂(N₂H₄) + H₂.", "r²SCAN+rVV10": -0.99, "rev-vdW-DF2": -0.73, "RPBE": -0.71}, {"member": "Fe(110) with an adatom", "note": "[surface] + 2 HCl + N₂H₄ → [flat surface] + FeCl₂(N₂H₄) + H₂.", "r²SCAN+rVV10": -1.36, "rev-vdW-DF2": -1.04, "RPBE": -1.14}, {"member": "Ni(111) with an adatom", "note": "[surface] + 2 HCl + N₂H₄ → [flat surface] + NiCl₂(N₂H₄) + H₂.", "r²SCAN+rVV10": -1.63, "rev-vdW-DF2": -0.87, "RPBE": -0.95}], "agreement": {"margin": 0.03, "all methods but RPBE": {"on_each_member's_sign": {"agree": 3, "disagree": 0}, "on_each_pair's_order": {"agree": 2, "disagree": 1}}, "all methods": {"on_each_member's_sign": {"agree": 3, "disagree": 0}, "on_each_pair's_order": {"agree": 2, "disagree": 1}}, "rev-vdW-DF2 against r²SCAN+rVV10": {"on_each_member's_sign": {"agree": 3, "disagree": 0}, "on_each_pair's_order": {"agree": 2, "disagree": 1}, "mean_difference": 0.447, "mean_absolute_difference_as_percent_of_the_mean_size": 33.7, "mean_absolute_difference_in_changes_between_members_as_percent_of_their_mean_size": 78.1}, "RPBE against r²SCAN+rVV10": {"on_each_member's_sign": {"agree": 3, "disagree": 0}, "on_each_pair's_order": {"agree": 2, "disagree": 1}, "mean_difference": 0.393, "mean_absolute_difference_as_percent_of_the_mean_size": 29.6, "mean_absolute_difference_in_changes_between_members_as_percent_of_their_mean_size": 71.9}}}, {"quantity": "the energy of the whole removal from the bulk crystal, in eV", "methods_and_checks": ["A model of a step in thermal atomic layer etching. Materials and reagents are varied systematically, so this pair needn't be a known or workable etch. Each value is the energy of its equation's right side less the left, so a large positive one is a very unfavourable step. What isn't in square brackets is a gas. Each gas is the one written molecule, though some would condense or form dimers, as those of Al and Ga do strongly. Plane-wave PAW DFT, with no zero-point terms. Learned potentials proposed the structures, r²SCAN+rVV10 converged them, and any other method is a single point on those. RPBE has no dispersion term, so can put a state that dispersion binds, as it does a large adsorbed molecule, far too high. This sort of step hasn't been checked against measurements on surfaces."], "members": [{"member": "Cu(111) with an adatom", "note": "[Cu's share of the crystal] + 2 HCl + N₂H₄ → CuCl₂(N₂H₄) + H₂. It doesn't depend on the face.", "r²SCAN+rVV10": -0.02, "rev-vdW-DF2": 0.09, "RPBE": 0.01}, {"member": "Fe(110) with an adatom", "note": "[Fe's share of the crystal] + 2 HCl + N₂H₄ → FeCl₂(N₂H₄) + H₂. It doesn't depend on the face.", "r²SCAN+rVV10": -0.78, "rev-vdW-DF2": -0.2, "RPBE": -0.45}, {"member": "Ni(111) with an adatom", "note": "[Ni's share of the crystal] + 2 HCl + N₂H₄ → NiCl₂(N₂H₄) + H₂. It doesn't depend on the face.", "r²SCAN+rVV10": -0.33, "rev-vdW-DF2": 0.27, "RPBE": 0.04}], "agreement": {"margin": 0.03, "all methods but RPBE": {"on_each_member's_sign": {"agree": 1, "disagree": 1, "too_close_to_tell": 1}, "on_each_pair's_order": {"agree": 2, "disagree": 1}}, "all methods": {"on_each_member's_sign": {"agree": 1, "disagree": 1, "too_close_to_tell": 1}, "on_each_pair's_order": {"agree": 2, "disagree": 1}}, "rev-vdW-DF2 against r²SCAN+rVV10": {"on_each_member's_sign": {"agree": 1, "disagree": 1, "too_close_to_tell": 1}, "on_each_pair's_order": {"agree": 2, "disagree": 1}, "mean_difference": 0.43, "mean_absolute_difference_as_percent_of_the_mean_size": 114.2, "mean_absolute_difference_in_changes_between_members_as_percent_of_their_mean_size": 64.5}, "RPBE against r²SCAN+rVV10": {"on_each_member's_sign": {"agree": 1, "disagree": 1, "too_close_to_tell": 1}, "on_each_pair's_order": {"agree": 2, "disagree": 0, "too_close_to_tell": 1}, "mean_difference": 0.243, "mean_absolute_difference_as_percent_of_the_mean_size": 64.6, "mean_absolute_difference_in_changes_between_members_as_percent_of_their_mean_size": 44.7}}}]}